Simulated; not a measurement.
{"material": "Pm-3m FeNi₃(110) on F-43m ScPtSb(110)", "family": "metals on semiconductors and insulators", "design": {"substrate": "ScPtSb", "film": "FeNi3", "fit": 1}, "method": "One abrupt interface between two stoichiometric slabs in vacuum, at 0 K, with the film strained to the substrate. Indices are on the axes of each space group's standard setting. Each crystal was relaxed beforehand in r²SCAN+rVV10 in VASP. The learned potential PET-MAD ranked its faces and endings, and with D3 chose the arrangement, and but for magnetic metals and some other magnets set the film's thinning and inner displacements and each slab's far face, which DFT holds as they are. r²SCAN+rVV10 in our DFT code (PAW, 480 eV, dipole correction) relaxed up to 6 Å on each side of the interface, and the same atoms of each slab alone, for up to three pairs of endings. The values are those of the pair with the highest work of separation less the cost of its two cuts, which is the potential's less what the bare slabs gain in DFT. Band edges are those of the unstrained bulk crystals in HSE06, plus any spin–orbit shift from r²SCAN in VASP, lined up by the atoms' potentials in each slab's middle, and followed to the interface along any field there.", "check_against_measurements": {"summary": "The barriers were compared with published measurements on 249 pairs, whatever face was measured and with a pair's two barriers related by its measured gap, and were 0.45 eV off for electrons and 0.53 for holes (root mean square), with the largest misses on wide gaps. Their differences between two substrates under one metal beat predicting none, though for electrons only narrowly without the gaps of over 5 eV, but those between two metals on one substrate didn't: they were 0.44 eV off against 0.38, though 70% of those measured at 0.2 eV or more had the right sign. The works were compared with those of 62 pairs, mostly from liquid drops on ceramics or glass and then raised by 28% (the median by which the solid metals' calculated surface energies exceed their liquids' measured surface tensions), and were 0.76 J/m² too high on average, most of all on nitrides, SiC and diamond, and their differences were worse than predicting none (1.04 against 0.54 J/m²). The dipole is unchecked. Where two metals' barriers were calculated to differ by 0.65 eV or more, the measured difference was typically a third of that, so a ranking of metals is the calculation's, and may not hold in real contacts. The 25 electron barriers that were calculated at 0.6 eV or less, with 1.5 eV or more for holes, were 0.5 eV too low on average. About a fifth of the library was added after this comparison: most of its magnets, ordered alloys and semimetals, every crystal of over 24 atoms, and those with Pr, Nd or a noble gas. Eleven electron barriers with those metals, seven of them Cr's, were then 0.77 eV off, or 0.43 without Cr on BN, which was 2.2 eV too low. Three more were stopped unfinished.", "properties": {"electron barrier": {"bar": "missed, with an error in a change of substrate of 0.63 eV, against a bar of 0.40 and 1.31 for predicting no change", "least_change_taken_as_resolved": "0.65 eV"}, "hole barrier": {"bar": "missed, with an error in a change of substrate of 0.80 eV, against a bar of 0.40 and 1.71 for predicting no change", "least_change_taken_as_resolved": "0.8 eV"}}, "failed": {"a barrier's change between two metals on one substrate": "an error of 0.44 eV, against a bar of 0.40 and 0.38 for predicting no change", "work of separation": "an error in a change of 1.04 J/m², against a bar of 0.45 and 0.54 for predicting no change"}}, "known_limit": "Against measurements of liquid metals on crystals with a gap, this method's works of separation did worse than predicting no change. They are those of ideal, clean faces, and can be many times the measured ones, above all on diamond, SiC and nitrides. Our DFT code often warns that a k-mesh, which is shifted off Γ, lacks the crystal's symmetry. For 107 bulk crystals with that warning, the HSE06 gaps were within 0.1 eV of VASP's. Its effect on the slabs is untested.", "warnings": ["Nothing tests how far the two crystals would react in time, or whether this interface could be grown. Other faces, endings or oxygen contents can give very different values."], "caution": "Some of these results are doubtful; see the notes after them.", "substrate": {"formula": "ScPtSb", "space_group": "F-43m", "lattice_lengths_A": [6.338, 6.338, 6.338], "face": "(110)", "cells_in_the_ending": 1, "outer_planes_before_relaxing": "ScPtSb, ScPtSb at 2.2 Å", "on_the_relaxed_bare_face": "each element's outermost atom lies at a depth of 0.0 Å for Sb, 0.3 Å for Sc and 0.4 Å for Pt", "hse06_gap_eV": 0.78, "r2scan_rvv10_gap_without_spin_orbit_coupling_eV": 0.75, "spin_orbit_coupling_included": true, "bare_ionisation_energy_eV": 4.01, "bare_electron_affinity_eV": 3.23}, "film": {"formula": "FeNi3", "space_group": "Pm-3m", "lattice_lengths_A": [3.505, 3.505, 3.505], "face": "(110)", "cells_in_the_ending": 1, "outer_planes_before_relaxing": "Ni₂, FeNi at 1.2 Å, Ni₂ at 2.5 Å", "on_the_relaxed_bare_face": "each element's outermost atom lies at a depth of 0.0 Å for Ni and 1.1 Å for Fe", "note": "The lattice lengths are the unstrained crystal's, and the bare levels the strained film's.", "bare_work_function_eV": 4.29}, "fit": "3 cells of FeNi₃(110) on 2 of ScPtSb(110), with [1-11] along [001], in 56.8 Å² and 120 atoms; the film is strained by +4.4% and +4.4% in the plane and −4.9% along its normal", "values": {"electron_barrier_eV": 0.79, "hole_barrier_eV": -0.02, "work_of_separation_J_per_m2": 3.12, "shortest_distance_across_A": 2.45, "interface_dipole_eV": 0.26}, "standard_errors": {"work_of_separation_J_per_m2": 0.22, "electron_barrier_eV": 0.02, "hole_barrier_eV": 0.02, "interface_dipole_eV": 0.06, "shortest_distance_across_A": 0.01}, "definitions": {"electron_barrier_eV": "The substrate's conduction edge less the Fermi level.", "hole_barrier_eV": "The Fermi level less the substrate's valence edge.", "work_of_separation_J_per_m2": "The energy to part the interface into two relaxed slabs, with the film still strained.", "shortest_distance_across_A": "The shortest distance between an atom of the substrate and one of the film.", "interface_dipole_eV": "How far joining raises the film's levels against the substrate's, from where a common vacuum level puts them.", "standard_errors": "Rough allowances for tied endings, a field in a slab, charge in r²SCAN's bands or a semimetal's gap on the k-mesh. They aren't statistical, and leave out the method's own error."}, "search": ["the learned potential PET-MAD, with D3's dispersion, relaxed 32 placings of 2 pairs of endings, and has a work of separation of 3.39 J/m² for this one", "ScPtSb ends, before relaxing and in one cell of its face, in ScPtSb, ScPtSb at 2.2 Å", "FeNi₃ ends, before relaxing and in one cell of its face, in Ni₂, FeNi at 1.2 Å, Ni₂ at 2.5 Å", "the potential has no spin, and was given Cr in place of Fe", "in the search, ferromagnetic FeNi₃ kept its bulk's structure throughout"], "other_endings": ["in the same DFT with FeNi₃ ending in FeNi, Ni₂ at 1.2 Å, FeNi at 2.5 Å, which ranks 0.38 J/m² behind: electron barrier 0.76 eV, hole barrier 0.02 eV, dipole +0.14 eV and work of separation 2.68 J/m², with a bare work function of 4.13 eV for FeNi₃ and Ni–Sc nearest across (its joined cell's furthest atom, of Sb, moved 0.73 Å; less sure, for states deep in a bare slab's gap)", "another pair of endings ties with the first, in this ranking or in the potential's alone, so its values could have come first"], "bonding": "shortest distance across 2.45 Å (Ni–Sc, the film's atom first); contacts within 1.17 times their covalent radii and 0.7 Å of both atoms' shortest: Ni–Sc 8.8 per nm² at 2.45–3.10 Å, Ni–Sb 15.8 per nm² at 2.54–2.83 Å, Ni–Pt 15.8 per nm² at 2.69–2.87 Å, Fe–Pt 1.8 per nm² at 2.70 Å, Fe–Sb 1.8 per nm² at 2.73 Å, Fe–Sc 1.8 per nm² at 3.11 Å", "structure": {"cell_A": [[0.0, 6.338, 0.0], [-8.964, 0.0, 0.0], [0.0, 0.0, 46.08]], "symbols": "Sc Pt Sb Sc Pt Sb Sc Pt Sb Sc Pt Sb Sc Pt Sb Sc Pt Sb Sc Pt Sb Sc Pt Sb Sc Pt Sb Sc Pt Sb Sc Pt Sb Sc Pt Sb Sc Pt Sb Sc Pt Sb Sc Pt Sb Sc Pt Sb Sc Pt Sb Sc Pt Sb Sc Pt Sb Sc Pt Sb Fe Ni Ni Ni Fe Ni Ni Ni Fe Ni Ni Ni Fe Ni Ni Ni Fe Ni Ni Ni Fe Ni Ni Ni Fe Ni Ni Ni Fe Ni Ni Ni Fe Ni Ni Ni Fe Ni Ni Ni Fe Ni Ni Ni Fe Ni Ni Ni Fe Ni Ni Ni Fe Ni Ni Ni Fe Ni Ni Ni", "substrate_atoms": 60, "positions_from_the_learned_potential_A": [[-2.24, 3.08, 7.0], [-4.48, 1.5, 7.08], [-2.24, 6.24, 6.72], [-4.48, 6.32, 9.13], [-2.24, 4.74, 9.15], [-4.48, 3.18, 9.15], [-2.24, 3.17, 11.38], [-4.48, 1.58, 11.38], [-2.24, 0.0, 11.38], [-4.48, 0.0, 13.62], [-2.24, 4.75, 13.62], [-4.48, 3.17, 13.62], [-2.24, 3.17, 15.86], [-4.48, 1.58, 15.86], [-2.24, 0.0, 15.86], [-4.48, 0.0, 18.1], [-2.24, 4.75, 18.1], [-4.48, 3.17, 18.1], [-2.24, 3.17, 20.35], [-4.48, 1.58, 20.35], [-2.24, 0.0, 20.35], [-4.49, 6.34, 22.57], [-2.24, 4.74, 22.57], [-4.48, 3.18, 22.58], [-2.2, 3.18, 24.84], [-4.49, 1.61, 24.77], [-2.27, 6.3, 24.78], [-4.6, 6.16, 26.81], [-2.35, 4.73, 27.1], [-4.04, 2.66, 27.29], [-6.72, 3.08, 7.0], [-8.96, 1.5, 7.08], [-6.72, 6.24, 6.72], [-8.96, 6.32, 9.13], [-6.73, 4.74, 9.15], [-8.96, 3.18, 9.15], [-6.72, 3.17, 11.38], [0.0, 1.58, 11.38], [-6.72, 0.0, 11.38], [0.0, 0.0, 13.62], [-6.72, 4.75, 13.62], [0.0, 3.17, 13.62], [-6.72, 3.17, 15.86], [0.0, 1.58, 15.86], [-6.72, 0.0, 15.86], [0.0, 0.0, 18.1], [-6.72, 4.75, 18.1], [0.0, 3.17, 18.1], [-6.72, 3.17, 20.35], [0.0, 1.58, 20.35], [-6.72, 0.0, 20.35], [-8.96, 0.0, 22.56], [-6.72, 4.75, 22.59], [-8.96, 3.19, 22.57], [-6.68, 3.19, 24.89], [-8.96, 1.62, 24.76], [-6.77, 6.3, 24.81], [-0.2, 6.27, 26.87], [-6.86, 4.8, 27.2], [-8.57, 2.73, 27.27], [-6.9, 4.72, 39.36], [-5.4, 0.49, 39.36], [-7.65, 0.49, 38.18], [-0.18, 4.72, 38.18], [-8.39, 2.6, 37.01], [-6.9, 4.72, 37.01], [-0.18, 4.72, 35.83], [-7.65, 0.49, 35.83], [-6.9, 4.72, 34.65], [-8.39, 2.6, 34.65], [-7.65, 0.49, 33.47], [-0.18, 4.72, 33.47], [-8.39, 2.6, 32.29], [-6.9, 4.72, 32.29], [-0.18, 4.72, 31.11], [-7.65, 0.49, 31.11], [-6.9, 4.72, 29.93], [-8.39, 2.6, 29.93], [-7.65, 0.49, 28.75], [-0.18, 4.72, 28.75], [-0.92, 0.49, 39.36], [-8.39, 2.6, 39.36], [-1.67, 2.6, 38.18], [-3.16, 0.49, 38.18], [-2.42, 4.72, 37.01], [-0.92, 0.49, 37.01], [-3.16, 0.49, 35.83], [-1.67, 2.6, 35.83], [-0.92, 0.49, 34.65], [-2.42, 4.72, 34.65], [-1.67, 2.6, 33.47], [-3.16, 0.49, 33.47], [-2.42, 4.72, 32.29], [-0.92, 0.49, 32.29], [-3.16, 0.49, 31.11], [-1.67, 2.6, 31.11], [-0.92, 0.49, 29.93], [-2.42, 4.72, 29.93], [-1.67, 2.6, 28.75], [-3.16, 0.49, 28.75], [-3.91, 2.6, 39.36], [-2.42, 4.72, 39.36], [-4.66, 4.72, 38.18], [-6.15, 2.6, 38.18], [-5.4, 0.49, 37.01], [-3.91, 2.6, 37.01], [-6.15, 2.6, 35.83], [-4.66, 4.72, 35.83], [-3.91, 2.6, 34.65], [-5.4, 0.49, 34.65], [-4.66, 4.72, 33.47], [-6.15, 2.6, 33.47], [-5.4, 0.49, 32.29], [-3.91, 2.6, 32.29], [-6.15, 2.6, 31.11], [-4.66, 4.72, 31.11], [-3.91, 2.6, 29.93], [-5.4, 0.49, 29.93], [-4.66, 4.72, 28.75], [-6.15, 2.6, 28.75]], "relaxed_positions_A": [[-2.24, 3.08, 7.0], [-4.48, 1.5, 7.08], [-2.24, 6.24, 6.72], [-4.48, 6.32, 9.13], [-2.24, 4.74, 9.15], [-4.48, 3.18, 9.15], [-2.24, 3.17, 11.38], [-4.48, 1.58, 11.38], [-2.24, 0.0, 11.38], [-4.48, 0.0, 13.62], [-2.24, 4.75, 13.62], [-4.48, 3.17, 13.62], [-2.24, 3.17, 15.86], [-4.48, 1.58, 15.86], [-2.24, 0.0, 15.86], [-4.48, 0.0, 18.1], [-2.24, 4.75, 18.1], [-4.48, 3.17, 18.1], [-2.24, 3.17, 20.35], [-4.48, 1.58, 20.35], [-2.24, 0.0, 20.35], [-4.49, 6.33, 22.57], [-2.24, 4.74, 22.58], [-4.48, 3.18, 22.58], [-2.2, 3.18, 24.88], [-4.49, 1.59, 24.74], [-2.28, 6.31, 24.8], [-4.63, 6.23, 26.9], [-2.33, 4.79, 27.12], [-4.09, 2.72, 27.24], [-6.72, 3.08, 7.0], [-8.96, 1.5, 7.08], [-6.72, 6.24, 6.72], [-8.96, 6.32, 9.13], [-6.73, 4.74, 9.15], [-8.96, 3.18, 9.15], [-6.72, 3.17, 11.38], [0.0, 1.58, 11.38], [-6.72, 0.0, 11.38], [0.0, 0.0, 13.62], [-6.72, 4.75, 13.62], [0.0, 3.17, 13.62], [-6.72, 3.17, 15.86], [0.0, 1.58, 15.86], [-6.72, 0.0, 15.86], [0.0, 0.0, 18.1], [-6.72, 4.75, 18.1], [0.0, 3.17, 18.1], [-6.72, 3.17, 20.35], [0.0, 1.58, 20.35], [-6.72, 0.0, 20.35], [-8.97, -0.01, 22.57], [-6.72, 4.74, 22.59], [-8.96, 3.18, 22.58], [-6.69, 3.18, 24.89], [-8.96, 1.6, 24.74], [-6.76, 6.31, 24.81], [-0.14, 6.23, 26.88], [-6.82, 4.78, 27.15], [-8.58, 2.71, 27.28], [-6.9, 4.71, 39.45], [-5.4, 0.49, 39.45], [-7.64, 0.49, 38.27], [-0.17, 4.71, 38.27], [-8.39, 2.6, 37.1], [-6.9, 4.71, 37.1], [-0.17, 4.71, 35.92], [-7.64, 0.49, 35.92], [-6.9, 4.71, 34.74], [-8.39, 2.6, 34.74], [-7.64, 0.48, 33.52], [-0.18, 4.71, 33.52], [-8.39, 2.6, 32.31], [-6.89, 4.71, 32.31], [-0.17, 4.72, 31.13], [-7.63, 0.48, 31.11], [-6.9, 4.74, 29.85], [-8.4, 2.58, 29.94], [-7.57, 0.56, 28.73], [-0.22, 4.69, 28.79], [-0.92, 0.49, 39.45], [-8.39, 2.6, 39.45], [-1.67, 2.6, 38.27], [-3.16, 0.49, 38.27], [-2.41, 4.71, 37.1], [-0.92, 0.49, 37.1], [-3.16, 0.49, 35.92], [-1.67, 2.6, 35.92], [-0.92, 0.49, 34.74], [-2.41, 4.71, 34.74], [-1.66, 2.6, 33.51], [-3.16, 0.48, 33.52], [-2.41, 4.71, 32.29], [-0.91, 0.49, 32.3], [-3.15, 0.48, 31.13], [-1.67, 2.6, 31.09], [-0.89, 0.5, 29.83], [-2.43, 4.75, 29.89], [-1.74, 2.66, 28.66], [-3.09, 0.55, 28.75], [-3.91, 2.6, 39.45], [-2.41, 4.71, 39.45], [-4.66, 4.71, 38.27], [-6.15, 2.6, 38.27], [-5.4, 0.49, 37.1], [-3.91, 2.6, 37.1], [-6.15, 2.6, 35.92], [-4.66, 4.71, 35.92], [-3.91, 2.6, 34.74], [-5.4, 0.49, 34.74], [-4.66, 4.71, 33.53], [-6.15, 2.6, 33.51], [-5.4, 0.49, 32.28], [-3.91, 2.6, 32.33], [-6.16, 2.6, 31.09], [-4.65, 4.73, 31.14], [-3.92, 2.56, 29.96], [-5.37, 0.48, 29.85], [-4.67, 4.66, 28.79], [-6.19, 2.61, 28.66]], "largest_force_eV_per_A": 0.07}, "notes_on_the_results": {"warnings": ["Alone, the slab of ScPtSb has states deep in its gap, as a face that isn't fully reconstructed does. Its bare levels, the dipole and the work may therefore be far from a real surface's, and so may the line-up where the crystals hardly bond.", "A negative barrier's size isn't reliable, since the edges were corrected after the charge had settled, and the k-mesh misses the band's extremum. It means that there is little or no barrier, and that the other is about the gap."]}, "run_times": ["structure search with the learned potential PET-MAD and D3 (120 atoms): 137 s on 16 vCPUs (Intel Xeon).", "r²SCAN+rVV10 potentials and edges of a bulk crystal in our DFT code (3 atoms): 5 s on 16 vCPUs (AMD EPYC).", "HSE06 band edges of a bulk crystal in our DFT code (3 atoms): 10 s on 16 vCPUs (AMD EPYC).", "r²SCAN+rVV10 relaxation of a slab in our DFT code, 5 runs (60 to 120 atoms): 84 to 2,626 s each on 16 vCPUs (AMD EPYC, Intel Xeon).", "r²SCAN+rVV10 single point of a slab in our DFT code, 2 runs (120 atoms): 696 to 892 s each on 60 vCPUs (Intel Xeon).", "r²SCAN+rVV10 single point of a slab in our DFT code, 3 runs (60 atoms): 69 to 320 s each on 16 vCPUs (AMD EPYC, Intel Xeon)."]}